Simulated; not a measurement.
{"formula": "Pd3BiSb2", "space_group": "Cmcm", "property": "plasma frequency and Fermi velocity", "method": {"name": "r²SCAN", "program": "The DFT code and BoltzTraP2 26.3.1", "known_error": "In our tests on 28 metals, its plasma frequencies missed the measured ones by 13% in the median and were mostly too high, most of all in the magnets Fe and FeSn, at 1.7 and 2.6 times the measured."}, "notes": ["BoltzTraP2 interpolated the bands from 6544 irreducible k-points. The sums over the Fermi surface are at 300 K, without spin–orbit coupling. The plasma frequency is Drude's, unscreened. All electrons are taken to have one mean free path λ, which isn't calculated. Correlations that make electrons heavier are left out."], "structure": {"cell": {"a": 12.437, "b": 7.222, "c": 5.683}, "sites": [["Pd", "4a", 0, 0, 0], ["Pd", "8e", 0.3212, 0, 0], ["Bi", "4c", 0, 0.3405, 0.25], ["Sb", "8g", 0.1625, 0.8272, 0.25]], "relaxed_in": "r²SCAN", "starting_structure": "a guess, made by putting other elements into another crystal's structure, and relaxing or resizing it with learned potentials"}, "values": {"plasma_frequency_eV": 5.66, "rms_fermi_velocity_1e5_m_per_s": 7.94, "resistivity_times_mean_free_path_1e-16_ohm_m2": 12.9, "lowest_plasma_frequency_eV": 5.47, "highest_plasma_frequency_eV": 5.91, "resistivity_times_mean_free_path_along_best_axis_1e-16_ohm_m2": 11.8, "resistivity_times_mean_free_path_along_worst_axis_1e-16_ohm_m2": 13.8}, "ground_state": {"method": "r²SCAN", "program": "dft", "energy_above_hull_meV_per_atom": 1, "magnetic_order": "none"}, "notes_on_the_results": {"notes": ["The plasma frequency is 5.91 eV along c, 5.59 along b and 5.47 along a, with a root mean square of 5.66. On their own k-mesh, these sums have 0.41 states per eV and atom at the Fermi level.", "The resistivity times λ is 11.8 × 10⁻¹⁶ Ω m² along c, 13.5 along b and 13.8 along a, with a harmonic mean of 12.9."]}, "run_times": {"this_property": ["r²SCAN single point with band energies, 19 runs (12 atoms, 192 k-points): from 10 s (bands at 60 k-points) to 51 s (bands at 934 k-points) on 16 vCPUs (AMD EPYC), summing to 11 min.", "BoltzTraP2, band interpolation and Boltzmann transport, 5 runs (12 atoms, 7 bands): from 5 s (60 irreducible k-points) to 31 s (2,392 irreducible k-points) on 4 vCPUs (AMD EPYC), summing to 58 s.", "BoltzTraP2, band interpolation and Boltzmann transport (12 atoms, 7 bands, 6,544 irreducible k-points): 3.4 min on 32 vCPUs (AMD EPYC).", "Together these used 4.8 vCPU-hours."]}}